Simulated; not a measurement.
{"formula": "LaAt2Br", "space_group": "Cmcm", "property": "orbital make-up of the electronic states", "method": {"name": "r²SCAN+rVV10, with Löwdin's projections of the states", "program": "our DFT code", "known_error": "In our tests on 61 crystals, our DFT code and VASP agreed within 0.05 eV on a centre and 1 point on a share nine times in ten, but another choice of orbitals often changes a share by 10 to 60% of itself, and typically moves a centre by 0.1 eV, or by 0.3 for an early metal's d and 0.7 for a metal's p."}, "notes": ["Our DFT code projects the states on free atoms' orbitals, made orthogonal by Löwdin's method, and our own script averages over energy, so counts and shares are approximate.", "A shell's centre is the mean energy of the middle 80% of its filled states, over all its element's atoms, and its marks are the means around their 10% and 90% points. Its count includes its share of the bonds, so a formally empty shell has one too.", "Energies are from the valence-band top, and states are counted down to −12 eV, or −17 for La 5d, At 6p and Br 4p. A shell may have gaps between its marks, so its centre is a mean and needn't be a level. Weight in a distant band can pull a mark far out, and the centre too.", "The shares of the highest filled and the lowest empty state are means over any states that are degenerate with them. Those within 0.3 eV can differ, since a flatter band nearby can outweigh that state.", "The rest of the states lies in shells that aren't named, such as most elements' outer s, or in no orbital, as between the atoms. Most metals' empty p shells aren't projected on, so their neighbours' counts and shares take in part of that weight.", "The d shell of La is wide enough to take in part of the neighbours' states, so its weight in the filled states can be too high.", "The f shell of La is empty in the free atom, so its count is mixed in from other states, and its weight in the filled states depends much on the projection.", "r²SCAN puts the empty f levels of La too low, so their share of the lowest empty states can be too high.", "These states are calculated without spin–orbit coupling, which would split At 6p and Br 4p.", "The remaining notes are on the crystal's structure and ground state.", "Nearly all the compounds of At from which the hull is built are copies of like elements' compounds, so a missing competing phase is likelier than usual.", "Spin–orbit coupling, left out unless a result names it, is strong in At. In our r²SCAN tests it raised four astatides' formation energies by 0.2 eV per At atom, lowered KAtF₄'s by as much, and narrowed the astatides' gaps by up to 0.9 eV.", "The gap in r²SCAN+rVV10 is typically 20 to 30% too narrow, by our tests.", "With spin–orbit coupling a gap in r²SCAN+rVV10 is usually too narrow, so it needn't be nearer the real one than the gap without."], "structure": {"cell": {"a": 4.374, "b": 14.086, "c": 10.214}, "sites": [["La", "4c", 0, 0.2391, 0.25], ["At", "8f", 0, 0.136, 0.563], ["Br", "4c", 0, 0.5964, 0.25]], "relaxed_in": "r²SCAN+rVV10", "starting_structure": "a guess, made by putting other elements into another crystal's structure, with its cell estimated from like compounds, by learned potentials and a fit to DFT's volumes"}, "values": {"filled_shells": {"La 5d": {"electrons_per_atom": 1.8, "centre_eV": null, "lower_mark_eV": null, "upper_mark_eV": -0.8}, "La 4f": {"electrons_per_atom": 0.2, "centre_eV": -1.4, "lower_mark_eV": -2.8, "upper_mark_eV": -0.5}, "At 6p": {"electrons_per_atom": 5.2, "centre_eV": -1.63, "lower_mark_eV": -3.2, "upper_mark_eV": -0.5}, "Br 4p": {"electrons_per_atom": 5.4, "centre_eV": -2.6, "lower_mark_eV": -3.4, "upper_mark_eV": -1.3}}, "shares_within_0.3_eV_of_the_valence_band_top_percent": {"At 6p": 84, "Br 4p": 9, "La 5d": 3, "La 4f": 2, "the rest": 1}, "shares_within_0.3_eV_of_the_conduction_band_bottom_percent": {"La 4f": 56, "La 5d": 35, "At 6p": 3, "Br 4p": 2, "the rest": 4}, "shares_of_the_highest_filled_state_percent": {"At 6p": 82, "Br 4p": 16, "La 4f": 1, "the rest": 1}, "shares_of_the_lowest_empty_state_percent": {"La 5d": 64, "La 4f": 22, "At 6p": 5, "Br 4p": 4, "the rest": 5}}, "ground_state": {"method": "r²SCAN+rVV10", "program": "our DFT code", "energy_above_hull_meV_per_atom": 12, "magnetic_order": "none"}, "notes_on_the_results": {"notes": ["Part of La 5d lies far down, among the s bands, which pull its lower mark down to −10.4 eV, and can pull its centre too, which comes out at −2.66 eV, so neither is given as a value."]}, "run_times": {"this_property": ["Our DFT code, r²SCAN+rVV10 single point with density of states (8 atoms, 108 k-points, 1,014-point k-mesh for the density of states): 38 s on 16 vCPUs (Intel Xeon)."]}}